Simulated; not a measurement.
{"material": "amorphous Si₁₁Sb₉S₈₀", "family": "chalcogenide glasses", "design": {"Ge": 0, "As": 0, "Sb": 9, "Si": 11, "Ga": 0, "chalcogens": {"S": 100}}, "nominal_atomic_percent": {"Si": 11, "Sb": 9, "S": 80.0}, "method": "One small cell of this glass. Two learned potentials were used, both NEPs fitted to r²SCAN-D3. The second is the first, fitted further with 1,739 structures of Sb with S, Se or Te. The second quenched this cell from the melt, at the density of its own larger glasses. The first's quench, which is also among the runs, only gave the glass's own record its density. r²SCAN-D3 in the DFT code relaxed the atoms without spin, with the volume held, and HSE06 was run on the result. A gap lies between a cell's highest filled and lowest empty levels at Γ. The gap without tail states leaves about four orbitals per hundred atoms out of each band. The formation energy is from the elements' crystals, with no correction. The quench is many orders of magnitude faster than any real melt's, and the glass has no hydrogen or pores, so a deposited film may be denser or lighter. This composition may crystallise or unmix when it is really melted. The potentials' structures are approximate, which can leave the gaps a little too narrow, and the second's haven't been compared with measurements. No glass with Sb and without Ge was compared with measurements.", "check_against_measurements": "None of these values has been checked against measurements.", "atoms_in_the_cell": {"S": 63, "Sb": 6, "Si": 9}, "shows_crystalline_order": false, "formation_energy_ev_per_atom": -0.228, "r2scan_gap_ev": null, "r2scan_gap_without_tail_states_ev": 2.461, "hse06_gap_ev": null, "hse06_gap_without_tail_states_ev": 3.161, "relaxation": {"converged": true, "largest_force_left_ev_per_angstrom": 0.033}, "structure_from_the_learned_potential": {"cubic_cell_side_angstrom": 13.026, "positions_angstrom": {"S": [[1.627, 7.13, 9.9], [9.528, 0.798, 5.055], [11.401, 0.37, 12.491], [10.633, 0.692, 8.784], [10.187, 10.889, 6.899], [8.134, 7.213, 8.311], [2.961, 4.535, 3.656], [6.616, 1.686, 3.54], [9.09, 0.053, 10.053], [3.121, 4.798, 12.014], [9.269, 4.071, 7.427], [6.008, 11.527, 1.668], [9.17, 10.781, 12.732], [4.581, 3.35, 11.738], [1.819, 0.342, 3.595], [11.276, 9.18, 2.032], [9.67, 3.129, 2.453], [6.692, 11.66, 5.113], [7.178, 7.45, 6.459], [8.307, 4.115, 5.572], [12.91, 7.952, 1.984], [3.19, 11.948, 4.17], [7.919, 4.557, 11.602], [5.624, 7.044, 12.992], [6.121, 5.171, 3.321], [7.35, 10.997, 11.719], [4.312, 6.024, 3.8], [1.818, 1.254, 0.197], [8.761, 6.233, 1.184], [10.207, 7.681, 5.143], [4.255, 2.752, 9.804], [7.267, 1.498, 13.017], [1.372, 11.872, 10.975], [5.845, 4.163, 1.531], [3.312, 3.278, 5.264], [0.424, 0.7, 6.646], [11.629, 5.687, 10.107], [0.44, 11.964, 7.706], [11.604, 10.667, 3.396], [11.239, 3.59, 7.112], [5.378, 6.029, 9.615], [2.322, 10.077, 4.243], [11.443, 10.605, 10.165], [12.47, 4.259, 11.299], [6.747, 7.643, 9.694], [2.379, 1.906, 9.771], [2.988, 8.067, 11.16], [6.815, 10.901, 8.443], [3.249, 4.473, 6.913], [1.113, 6.863, 6.188], [10.601, 6.947, 11.378], [4.05, 8.593, 7.429], [3.916, 12.158, 7.478], [8.4, 8.608, 5.321], [1.323, 5.102, 7.202], [0.078, 0.14, 4.691], [4.625, 12.922, 11.488], [1.452, 9.072, 1.21], [6.678, 1.219, 7.077], [2.974, 9.065, 2.568], [11.615, 3.646, 5.072], [11.181, 3.976, 12.905], [5.987, 10.302, 0.051]], "Sb": [[8.483, 1.024, 2.027], [1.673, 8.597, 7.904], [4.525, 10.387, 9.071], [0.426, 12.222, 0.176], [11.824, 9.545, 5.639], [5.094, 0.675, 0.753]], "Si": [[10.319, 11.95, 11.374], [4.339, 6.43, 11.423], [5.974, 12.234, 7.041], [11.428, 11.775, 8.38], [9.722, 2.896, 4.557], [7.398, 0.617, 5.173], [9.654, 5.406, 12.496], [7.004, 5.449, 0.278], [2.615, 0.522, 11.376]]}}, "structure_relaxed_by_dft": {"cubic_cell_side_angstrom": 13.026, "positions_angstrom": {"S": [[1.551, 7.702, 10.595], [9.91, 0.56, 5.162], [11.028, 0.218, 12.711], [10.507, 0.533, 9.038], [10.226, 10.609, 7.115], [7.93, 7.501, 8.469], [3.111, 5.224, 3.427], [7.039, 1.698, 3.684], [8.87, 12.812, 10.092], [3.222, 5.231, 12.194], [10.024, 4.62, 7.004], [5.897, 11.864, 2.122], [8.899, 10.303, 12.609], [4.312, 3.524, 11.719], [1.913, 12.47, 3.831], [10.623, 9.07, 2.209], [10.26, 2.637, 2.343], [7.014, 11.659, 5.467], [7.828, 6.797, 6.479], [8.811, 3.837, 5.447], [12.165, 7.782, 1.839], [2.884, 10.769, 4.406], [7.909, 4.55, 11.214], [6.136, 7.336, 12.599], [6.375, 5.566, 3.014], [6.911, 10.821, 12.093], [4.649, 6.613, 3.089], [1.545, 1.311, 0.617], [9.175, 6.204, 0.706], [10.802, 7.495, 5.308], [3.752, 2.764, 9.919], [7.474, 1.38, 0.112], [1.303, 11.655, 11.674], [6.348, 4.286, 1.378], [3.744, 3.946, 4.878], [0.352, 0.49, 6.691], [11.814, 6.268, 9.552], [0.417, 11.964, 8.069], [11.22, 10.596, 3.413], [11.512, 3.247, 7.112], [5.091, 6.095, 9.414], [1.9, 9.079, 3.769], [11.408, 10.507, 10.394], [12.791, 4.968, 10.81], [5.999, 7.913, 8.873], [1.992, 1.68, 10.17], [3.313, 8.526, 11.293], [6.125, 11.18, 8.798], [3.863, 4.962, 6.666], [0.93, 6.502, 6.819], [10.567, 7.186, 10.938], [3.286, 9.181, 7.574], [3.908, 12.865, 6.981], [8.788, 8.035, 5.208], [2.011, 4.932, 7.555], [0.109, 12.677, 4.837], [4.48, 0.019, 11.92], [0.506, 8.905, 0.739], [7.019, 1.362, 7.217], [2.257, 8.597, 1.796], [12.191, 3.252, 5.135], [11.164, 3.826, 11.422], [5.815, 10.384, 0.695]], "Sb": [[8.729, 0.653, 2.097], [1.074, 8.526, 8.289], [3.663, 11.261, 8.846], [0.117, 12.295, 0.704], [11.937, 9.634, 5.653], [5.227, 0.992, 1.03]], "Si": [[10.065, 11.752, 11.527], [4.511, 6.727, 11.358], [5.993, 12.504, 7.15], [11.357, 11.647, 8.583], [10.265, 2.578, 4.451], [7.773, 0.624, 5.369], [9.758, 5.411, 11.831], [7.283, 5.573, 12.978], [2.403, 0.433, 11.899]]}}, "notes_on_the_results": {"why_null": "Values of r2scan_gap_ev and hse06_gap_ev that aren't known to be sound are left out."}, "run_times": ["the first learned potential's quench at 0.5 K/ps in LAMMPS, 4 melts to a run, 4 runs (400 atoms): 7,112 to 7,211 s each on 4 vCPUs (AMD EPYC).", "the second learned potential's quench at 0.5 K/ps in LAMMPS, 16 melts to a run: 6,176 s on 16 vCPUs (AMD EPYC).", "the second learned potential's quench of small cells in LAMMPS, 6 cells to a run: 150 s on 8 vCPUs (AMD EPYC).", "r²SCAN-D3 relaxation of the atoms in the DFT code, 6 cells to a run: 359 s on 16 vCPUs (Intel Xeon).", "HSE06 single point, 6 cells to a run: 82 s on 16 vCPUs (AMD EPYC).", "r²SCAN-D3 single point, 6 cells to a run: 29 s on 16 vCPUs (AMD EPYC)."]}